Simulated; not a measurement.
{"reaction": "TaF5 + SiCl3 → TaF4 + SiCl3F", "what": "Abstraction in the gas: SiCl3 takes F from Ta.", "about": "One reaction of two uncharged molecules in the gas. The first is a precursor for atomic layer or chemical vapour deposition, a fragment of one or the product of its earlier exchanges, and the other a co-reactant, etchant, by-product or radical that it may meet. Such reactions run where doses overlap, and are only analogues of those on a surface. The reaction was listed by rule, so the same pair may react faster in another way, and its molecules may never have been made. Each is taken as a monomer, though some, such as BH3 and many of Al's, dimerise. Formulas show which atoms are joined, and no multiple bonds.", "method": {"program": "PySCF 2.15.1, in Gaussian basis sets with density fitting. Elements beyond Kr have scalar-relativistic core potentials, and lighter ones no relativity.", "search": "The learned potential OrbMol-v2 searched each molecule's shapes, conformers and spins. It sought the path from random guesses with the bonds half made, and by drawing the free molecules together, and followed each saddle down on both sides. Isomers of one complex are taken to interconvert freely.", "structures": "The lowest few forms of each molecule and the lowest path's saddles were relaxed in ωB97X-D3(BJ), in def2-TZVP with def2-SVP on C and H. So were that path's intermediates, and the reactants' complex and the deepest one where the potential binds them by over 34 kJ/mol, in one whole spin. That functional also gave the harmonic vibrations (by finite differences), the dipoles, the Mayer bond orders and the Hirshfeld charges, whose free atoms are spherical, spin-restricted Hartree–Fock ones.", "energies": "Single points on those structures in def2-TZVPD, with no counterpoise correction. ωB97M-V is the main method, and each molecule has the spin that is lowest in it. Open shells are unrestricted, and so is a singlet saddle, pair's complex or molecule with a partly filled d shell, where ωB97X-D3(BJ) finds that lower. Those states were tested for stability only in that functional, from which the others start. The d⁰ molecules of Cr, Ru and Os were tested too, unless a doubt says otherwise, but are taken as open shells only where all four functionals prefer that by 8 kJ/mol or more, since exact exchange favours it. Other singlet molecules are restricted and untested. r²SCAN has no exact exchange, and usually puts barriers too low. Spin–orbit coupling is left out, but for the levels of free O, OH and halogen atoms, which are from separate first-order PBE0 runs in our DFT code.", "CCSD(T)": "On restricted Hartree–Fock orbitals with a frozen core, in def2-TZVPP, plus MP2's change on going to def2-QZVPP. It isn't extrapolated to a complete basis. Transition metals' outer s and p shells, and the d shells of Ga to Br and In to I, are correlated in these valence bases with no counterpoise correction, which overbinds their saddles and complexes (by up to 26 kJ/mol, or 39%, in a few tests in MP2).", "thermal_terms": "Ideal gases at 1 bar, of rigid rotors with unscaled harmonic vibrations, each in one conformer. The entropy of modes under about 100 cm⁻¹ is damped by Grimme's formula. All the methods share these terms.", "rates": "Transition-state theory from the free reactants over each saddle, with Eckart's tunnelling. That is in series with their meeting, as hard spheres 5 Å across, and with the products' parting, by detailed balance with such a meeting (or for a single product, with its falling apart at kT/h). They're forward rates, in the limit of high pressure, with any complex in a steady state. An error of 10 kJ/mol changes one eightfold at 300 °C. The shared entropies' error can be tenfold too, and isn't in the spread."}, "known_errors": ["Against measurements on small molecules, ωB97M-V missed three of our five marks. Its reaction enthalpies are off by 7 kJ/mol on average (8%) in 27 cases with no transition metal, which passed, and by 20 (24%) in 14 with one, which missed. Its 16 rates of abstraction are off threefold on average, which passed. Its 12 other rates are off twentyfold, and their changes between like cases by 106%, which missed. The worst are its only two of transition metals: Ti(NMe2)4 with NH3 is ten million times too slow, for no known reason, and Fe(CO)4 with H2, which changes spin, 20,000 times too fast. Its 20 activation energies are off by 7 kJ/mol (42%), which missed. In that order CCSD(T), which lacks that Ti case, is off by 6%, 16%, elevenfold, eightfold and 21%. Four more cases have no calculated rate. Nearly all the rates are of silanes and germanes, and none is of Mo, W, Ru, Rh or Ir, nor of an exchange between centres, a silylation, an addition to an oxo or a transfer of O.", "In 47 random cases with a rate, most of them small, a separate search from other random starts gave one over ten times higher in 1 (2%), by 300,000 times, and over ten times lower in 2.", "DFT refines only the potential's lowest saddle for a stage, unless that fails. "], "molecules": {"TaF5": {"spin": "singlet", "reacting_bonds": ["Ta–F 1.85 Å, order 1.07"], "charges_e": ["Ta +1.04"], "dipole_D": 0.01, "symmetry_number": 6}, "SiCl3": {"spin": "doublet", "dipole_D": 0.59, "symmetry_number": 3}, "TaF4": {"spin": "doublet", "charges_e": ["Ta +0.90"], "dipole_D": 0.01, "symmetry_number": 4}, "SiCl3F": {"spin": "singlet", "reacting_bonds": ["Si–F 1.58 Å, order 1.18"], "charges_e": ["Si +0.42"], "dipole_D": 0.54, "symmetry_number": 3}}, "reaction_enthalpy_at_298_K_kJ_mol": {"ωB97M-V": -74.7, "PW6B95-D3(BJ)": -60.0, "PBE0-D3(BJ)": -55.0, "r²SCAN-D4": -43.2, "CCSD(T)": -67.4, "range": "31.5 kJ/mol, 52% of their mean size", "signs": "agree"}, "of_which_zero_point_kJ_mol": 1.6, "reaction_entropy_at_298_K_J_mol_K": 2.3, "ωB97M-V_reaction_free_energy_at_1_bar_kJ_mol": {"100 °C": -75.7, "200 °C": -76.1, "300 °C": -76.5, "400 °C": -77.0}, "paths": [{"whole_spin": "doublet", "tries": 264, "path": "The lowest found. A lower one may exist.", "stages": [{"saddle_between": "the reactants' complex and the products' complex, by descents in DFT", "imaginary_mode_cm-1": "139i", "enthalpy_over_the_free_reactants_at_298_K_kJ_mol": {"ωB97M-V": 11.8, "PW6B95-D3(BJ)": 7.4, "PBE0-D3(BJ)": 11.2, "r²SCAN-D4": 7.4, "range": "4.4 kJ/mol, 47% of their mean size", "signs": "agree"}, "of_which_zero_point_kJ_mol": 2.2, "entropy_at_298_K_J_mol_K": -172.3, "parting": ["Ta–F 2.00 Å, order 0.66"], "forming": ["Si–F 2.22 Å, order 0.28"], "other_bonds_between_the_two": ["Ta–Si 2.78 Å, order 0.41"], "charge_on_the_first_reactants_atoms_e": -0.12, "spin_on_them": 0.46, "structure_Å": "Ta 0.00 0.00 0.00; F -0.91 1.61 -0.28; F -1.30 -1.31 0.13; F 1.65 -0.88 0.05; F -0.06 -0.33 -1.97; F 0.20 0.44 1.80; Cl 2.49 2.48 -0.68; Si 1.48 1.26 -1.98; Cl 2.79 0.08 -2.94; Cl 0.40 2.39 -3.25"}], "lowest_complexes_found": [{"what": "the reactants' complex", "enthalpy_over_the_free_reactants_at_298_K_kJ_mol": {"ωB97M-V": -26.0, "PW6B95-D3(BJ)": -24.4, "PBE0-D3(BJ)": -19.3, "r²SCAN-D4": -22.7, "range": "6.7 kJ/mol, 29% of their mean size", "signs": "agree"}, "entropy_at_298_K_J_mol_K": -150.0, "parting": ["Ta–F 1.90 Å, order 0.92"], "forming": ["Si–F 2.77 Å, order 0.05"], "other_bonds_between_the_two": ["Ta–Cl 2.74 Å, order 0.30"], "charge_on_the_first_reactants_atoms_e": -0.2, "spin_on_them": 0.03}]}], "rates": {"°C": [100, 200, 300, 400], "log10_rate_constant_cm3_per_molecule_and_s": {"ωB97M-V": [-17.2, -16.8, -16.5, -16.2], "PW6B95-D3(BJ)": [-16.6, -16.3, -16.1, -15.9], "PBE0-D3(BJ)": [-17.1, -16.7, -16.4, -16.2], "r²SCAN-D4": [-16.6, -16.3, -16.1, -15.9], "range": [0.6, 0.5, 0.4, 0.3]}, "ωB97M-V_log10_chance_per_collision": [-7.6, -7.2, -6.9, -6.7], "ωB97M-V_limited_at_300_°C_by": "a saddle", "ωB97M-V_tunnelling_factor_at_the_highest_saddle": [1.0, 1.0, 1.0, 1.0]}, "doubts": ["An open 5d shell has strong spin–orbit coupling, which is left out, and can move these energies by tens of kJ/mol.", "Some of these results are doubtful; see the notes after them."], "notes_on_the_results": {"doubts": ["DFT didn't confirm the potential's lowest saddle for a stage of the doublet path, so the one given is from its next, which was up to 39 kJ/mol higher."]}, "run_times": ["search over shapes, conformers and spins, with the learned potential OrbMol-v2, 4 runs (4 to 6 atoms): 13 to 23 s each on 4 vCPUs (AMD EPYC).", "ωB97X-D3(BJ) relaxations and vibrations, and single points in four functionals, in PySCF, 2 runs (5 to 6 atoms): 98 to 149 s each on 8 vCPUs (AMD EPYC).", "ωB97X-D3(BJ) relaxations and vibrations, and single points in four functionals, in PySCF (4 atoms): 217 s on 4 vCPUs (AMD EPYC).", "ωB97X-D3(BJ) relaxations and vibrations, and single points in four functionals, in PySCF (5 atoms): 234 s on 16 vCPUs (AMD EPYC).", "search for a reaction's path, with the learned potential OrbMol-v2, 2 runs (10 atoms): 177 to 366 s each on 16 vCPUs (AMD EPYC, Intel Xeon).", "ωB97X-D3(BJ) saddle search and vibrations, and single points in four functionals, in PySCF (10 atoms): 11,589 s on 16 vCPUs (AMD EPYC).", "ωB97X-D3(BJ) relaxation of a complex, its vibrations, and single points in four functionals, in PySCF (10 atoms): 1,940 s on 16 vCPUs (AMD EPYC).", "CCSD(T) in a triple-zeta basis, and MP2 in that and a quadruple-zeta one, in PySCF, 4 runs (4 to 6 atoms): 212 to 1,656 s each on 8 vCPUs (AMD EPYC)."]}